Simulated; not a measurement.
{"property": "nucleation of a metal on a surface: a small cluster, flat against heaped", "metal": "Sb", "atoms": 2, "substrate": "bare InP(110)", "series": ["Sb clusters on bare InP(110), by the number of atoms", "Clusters of 2 atoms on bare InP(110), by the metal", "Clusters of 2 Sb atoms, by the substrate"], "slab": "The slab was cut from the bulk crystal, with 5 atomic layers and a bare, relaxed back. The lowest 2 are held. Its cell has 60 atoms.", "method": "Plane-wave PAW DFT, with a dipole correction, a 2×2 k-mesh shifted off Γ and 0.03 eV of Gaussian smearing, from which the energies are extrapolated to none. r²SCAN+rVV10 (cutoff 450 eV) chose the structures. PBEsol (420 eV) and rev-vdW-DF2 (420 eV) relaxed those again wherever they give a value, with no wider search. All are on r²SCAN+rVV10's lattice. HSE06+D3(BJ) (420 eV) gives single points on r²SCAN+rVV10's structures. In the DFT code each final energy had a search for lower electronic states with collinear spins, which doesn't try every magnetic order. There is no spin–orbit, zero-point or thermal term, and no vibrations were calculated. The free atom is in each method's lowest state, which needn't be the real atom's.", "search": "The learned potentials PET-MAD-S v1.6.0 and PET-OMat-S v1.0.0 (with D3) and a third one relaxed 350 random, grown and altered starts, and any that split or came within 4.3 Å of its periodic image was dropped. r²SCAN+rVV10 at 450 eV on a 1×1 k-mesh shifted off Γ began to relax 10 of their low structures, and went on with 5, of which 3 had the full settings. A potential also chose some of the relaxations' steps, but every structure here ends on DFT's own forces (at most 0.06 eV/Å, or 0.08 in the other relaxed methods).", "definitions": "A cluster is heaped if an atom sits on top of others, or stands over 1.2 Å above one and clearly further from the slab, so an upright one counts. Any other is called flat, and can be tilted, puckered or even three-dimensional. Either may be a saddle. One under which a bond of the slab has parted counts apart, as reacted. Reactions, alloying and defects weren't searched for. But for their difference, the energies are of the lower of flat and heaped, and a positive binding is a gain.", "known_errors": "This method missed our own marks against measurements. In r²SCAN+rVV10, dimers' binding on metals had a median error of 47% (0.09 eV; always guessing the measured median gives 34%), too strong in 6 of 14, with the right sign in 10 of 11 changes over 0.1 eV. Lone atoms' binding, nearly all on metals, had a median error of 26% (0.53 eV; always guessing the measured median gives 15%), too strong in 21 of 26, with the right sign in 48 of 62 changes over 0.1 eV. Whether the flat cluster of six is the lower gave the observed wetting in 50 of 59 pairs, and wrongly said 'wets' in 9 and 'does not wet' in 0, while guessing that metals alone are wetted gets 50. No nitride, silica or passivated face was among these. A search of twice the effort from another seed, on 25 random pairs of this sort, ended over 0.1 eV lower for 8 of 129 structures and as much higher for 1 (by at most 1.2 eV, or 11% of that one's binding against free atoms). It found 6 forms that the first hadn't, and missed 3. With a denser mesh (and a metal one layer thicker) or a wider sheet, the binding per atom of 12 clusters of four against free atoms moved by at most 0.09 eV (2%). Heaped less flat moved by at most 0.11 eV (10% of its mean size), but for one case whose new search missed the lowest heap, by 2.0 eV.", "energies_eV": {"heaped less flat, for the whole cluster (positive if flat is lower)": {"r²SCAN+rVV10": 0.95, "PBEsol": 1.19, "rev-vdW-DF2": 1.04, "HSE06+D3(BJ)": 1.01}, "binding per atom, against lone adatoms": {"r²SCAN+rVV10": 0.34, "PBEsol": 0.41, "rev-vdW-DF2": 0.33, "HSE06+D3(BJ)": 0.38}, "binding of the last atom, against a lone adatom": {"r²SCAN+rVV10": 0.68, "PBEsol": 0.83, "rev-vdW-DF2": 0.67, "HSE06+D3(BJ)": 0.76}, "binding per atom, against free atoms": {"r²SCAN+rVV10": 2.36, "PBEsol": 2.66, "rev-vdW-DF2": 2.51, "HSE06+D3(BJ)": 2.53}}, "agreement_on_the_sign": {"heaped less flat, for the whole cluster (positive if flat is lower)": "all 4 methods agree", "binding per atom, against lone adatoms": "all 4 methods agree"}, "structures_in_r²SCAN+rVV10": {"surface_cell_ang": [[12.49, 0.0], [0.0, 11.77]], "flat": {"shape": "a line", "raised_atoms": 0, "distances_between_neighbours_ang": [2.79], "each_atom's_nearest_in_the_slab_ang": ["P 2.71, In 2.78", "P 2.67, In 3.01"], "heights_over_the_clean_slab's_highest_atom_but_H_ang": [1.87, 1.47], "largest_move_of_a_slab_atom_but_H_ang": 0.62, "bader_charge_e": 0.12, "atoms'_Hirshfeld_moments_muB": [0.0, 0.0], "moment_of_the_cell_muB": 0.0, "highest_filled_and_lowest_empty_level_on_the_mesh_from_the_vacuum_eV": [-5.28, -3.79], "binding_within_the_cluster_lifted_off_and_frozen_eV": 2.38, "binding_of_that_frozen_cluster_to_the_slab_eV": 2.35, "distance_to_its_periodic_image_ang": 9.8, "atoms_from_its_middle_ang": ["Sb -0.90 1.05 0.20", "Sb 0.90 -1.05 -0.20"], "nearest_slab_atoms_ang": ["P -0.01 -2.93 -1.87", "P 0.00 2.83 -1.63", "In -2.29 1.44 -2.17", "In 1.94 1.15 -1.96"]}, "heaped": {"shape": "a line", "raised_atoms": 1, "distances_between_neighbours_ang": [2.75], "each_atom's_nearest_in_the_slab_ang": ["P 4.01", "P 2.60"], "heights_over_the_clean_slab's_highest_atom_but_H_ang": [3.56, 1.01], "largest_move_of_a_slab_atom_but_H_ang": 0.39, "bader_charge_e": -0.01, "atoms'_Hirshfeld_moments_muB": [1.7, 0.0], "moment_of_the_cell_muB": 2.0, "highest_filled_and_lowest_empty_level_on_the_mesh_from_the_vacuum_eV": [-5.05, -3.96], "binding_within_the_cluster_lifted_off_and_frozen_eV": 2.46, "binding_of_that_frozen_cluster_to_the_slab_eV": 1.32, "distance_to_its_periodic_image_ang": 11.0, "atoms_from_its_middle_ang": ["Sb 0.02 -0.52 1.28", "Sb -0.02 0.52 -1.28"], "nearest_slab_atoms_ang": ["P -0.02 -1.75 -2.53", "In 1.94 2.60 -2.69", "In -1.98 2.61 -2.69"]}}, "states_in_HSE06+D3(BJ)": {"flat": {"moment_of_the_cell_muB": 0.0, "highest_filled_and_lowest_empty_level_on_the_mesh_from_the_vacuum_eV": [-5.45, -3.59]}, "heaped": {"moment_of_the_cell_muB": 2.0, "highest_filled_and_lowest_empty_level_on_the_mesh_from_the_vacuum_eV": [-5.2, -3.78]}, "clean slab": {"band_edges_from_the_vacuum_on_a_2x2_mesh_through_Gamma_eV": [-5.6, -3.9]}, "D3's_part_of_heaped_less_flat_which_can_jump_with_coordination_eV": 0.12}, "lone_adatom": {"binding_against_the_free_atom_eV": {"r²SCAN+rVV10": 2.02, "PBEsol": 2.25, "rev-vdW-DF2": 2.18, "HSE06+D3(BJ)": 2.15}, "in_r²SCAN+rVV10": {"each_atom's_nearest_in_the_slab_ang": ["P 2.59"], "heights_over_the_clean_slab's_highest_atom_but_H_ang": [1.0], "largest_move_of_a_slab_atom_but_H_ang": 0.43, "bader_charge_e": 0.03, "atoms'_Hirshfeld_moments_muB": [0.6], "moment_of_the_cell_muB": 1.0, "highest_filled_and_lowest_empty_level_on_the_mesh_from_the_vacuum_eV": [-5.3, -4.4]}}, "free_atom's_unpaired_electrons": {"r²SCAN+rVV10": 3.0, "PBEsol": 3.0, "rev-vdW-DF2": 3.0, "HSE06+D3(BJ)": 3.0}, "clean_slab_in_r²SCAN+rVV10": {"band_edges_from_the_vacuum_on_a_2x2_mesh_through_Gamma_eV": [-5.41, -4.07]}, "run_times": ["relaxations with a learned potential, and not DFT, 6 runs (61 to 62 atoms): 1 to 8 s each on one shared H100.", "search for a cluster's structures on the learned potential PET-MAD-S v1.6.0, 2 runs (61 to 62 atoms): 141 to 212 s each on 8 vCPUs (AMD EPYC).", "search for a cluster's structures on the learned potential PET-OMat-S v1.0.0, 2 runs (61 to 62 atoms): 115 to 149 s each on 8 vCPUs (Intel Xeon).", "r²SCAN+rVV10 points of a first look at a cluster, in the DFT code, 10 runs (61 to 62 atoms): 11 to 13 s each on one H100.", "r²SCAN+rVV10 points of a first look at a cluster (first steps chosen on PET-OMat-S v1.0.0, corrected to them), in the DFT code, 3 runs (61 to 62 atoms): 18 to 19 s each on one H100.", "r²SCAN+rVV10 points that relax a cluster, in the DFT code, 2 runs (62 atoms): 9 to 17 s each on one H100.", "r²SCAN+rVV10 points that relax a cluster, with the search for lower states, in the DFT code, 4 runs (61 to 62 atoms): 15 to 22 s each on one H100.", "PBEsol points that relax a cluster, with the search for lower states, in the DFT code, 3 runs (61 to 62 atoms): 12 to 16 s each on one H100.", "rev-vdW-DF2 points that relax a cluster, with the search for lower states, in the DFT code, 3 runs (61 to 62 atoms): 15 to 19 s each on one H100.", "HSE06+D3(BJ) single point of a cluster on its slab, with the search for lower states, in the DFT code, 3 runs (61 to 62 atoms): 29 to 39 s each on one H100.", "r²SCAN+rVV10 single points of a cluster lifted off its slab, with the search for lower states, in the DFT code, 2 runs (2 atoms): 9 s each on one H100.", "r²SCAN+rVV10 relaxation of a clean slab (60 atoms): 79 s on 16 vCPUs (AMD EPYC).", "test of whether clusters break a slab's bonds, on the learned potential PET-MAD-S v1.6.0 (64 atoms): 87 s on 4 vCPUs (AMD EPYC).", "test of whether clusters break a slab's bonds, on the learned potential PET-OMat-S v1.0.0 (64 atoms): 48 s on 4 vCPUs (Intel Xeon).", "drawing of a cluster's random starts, 14 runs (61 to 66 atoms): 2 to 4 s each on 4 vCPUs (AMD EPYC, Intel Xeon).", "r²SCAN+rVV10 points of a first look at a cluster (first steps chosen on PET-MAD-S v1.6.0, corrected to them), in the DFT code, 4 runs (61 atoms): 19 to 20 s each on one H100.", "r²SCAN+rVV10 points that relax a cluster (first steps chosen on PET-MAD-S v1.6.0, corrected to them), in the DFT code, 2 runs (61 atoms): 31 to 35 s each on one H100.", "PBEsol relaxation of a clean slab, 2 runs (60 atoms): 11 to 75 s each on 16 vCPUs (AMD EPYC).", "rev-vdW-DF2 relaxation of a clean slab, 2 runs (60 atoms): 16 to 112 s each on 16 vCPUs (AMD EPYC).", "r²SCAN+rVV10 single point of a clean slab, with the search for lower states, in the DFT code (60 atoms): 84 s on 16 vCPUs (AMD EPYC).", "r²SCAN+rVV10 states of a free atom in the DFT code (1 atoms): 40 s on 8 vCPUs (AMD EPYC).", "r²SCAN+rVV10 single point of a clean slab, for its band edges, in the DFT code (60 atoms): 10 s on one H200.", "PBEsol single point of a clean slab, with the search for lower states, in the DFT code (60 atoms): 40 s on 16 vCPUs (AMD EPYC).", "PBEsol states of a free atom in the DFT code (1 atoms): 12 s on 8 vCPUs (AMD EPYC).", "rev-vdW-DF2 single point of a clean slab, with the search for lower states, in the DFT code (60 atoms): 50 s on 16 vCPUs (AMD EPYC).", "rev-vdW-DF2 states of a free atom in the DFT code (1 atoms): 35 s on 8 vCPUs (Intel Xeon).", "HSE06+D3(BJ) single point of a clean slab, with the search for lower states, in the DFT code (60 atoms): 35 s on one H200.", "HSE06+D3(BJ) states of a free atom in the DFT code (1 atoms): 36 s on 8 vCPUs (Intel Xeon).", "HSE06+D3(BJ) single point of a clean slab, for its band edges, in the DFT code (60 atoms): 12 s on one H200."]}